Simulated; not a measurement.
{"series": "Local modes of C_Si–Cu_i in α-quartz SiO₂, by charge", "what_changes": "the charge", "about": "These values are gathered from the members' own records, and the series may have further members that aren't given here. A pair of members is compared in the methods that have both. The methods disagree on it if two put it in opposite orders, each by more than any stated margin, and it's otherwise too close to tell if one is within that margin. Signs are counted likewise. A percentage is null where the mean size is within the margin. Agreement between methods doesn't show that they're right.", "quantities": [{"quantity": "the harmonic wavenumber of the highest local vibrational mode of the defect's light atoms and their neighbours, in cm⁻¹", "methods_and_checks": ["Plane-wave PAW DFT in VASP, by finite displacements, in cells of 64 to 224 sites. Each method relaxes the defect itself, on one fixed lattice. A mode counts as local only outside the host's phonon bands, so a defect with none may still vibrate faster than one whose mode lies in a gap between them. Another method's value is for the mode that is highest in r²SCAN, though it may not be that method's own highest. It's r²SCAN's value times their ratio, which may be from a smaller cell or fewer k-points. A small v is a vacancy. For modes of heavier atoms, r²SCAN passed a check against 45 measured lines in semiconductors, with none in an oxide. It found no mode for one. Its harmonic values of the rest were 2.0% off on average and 9% at worst, and its changes between defects in one host were 8% off, with the right sign in 269 of the 270 that were over 3%. HSE06 was about 2% off, and PBEsol and RPBE 3 to 4% too low."], "members": [{"member": "0", "note": "In r²SCAN it lies 15% above the host's phonon bands. The light atom with the largest share is C (51%), which is nearest to O at 1.28 Å and O at 1.29 Å.", "r²SCAN": 1411.0, "HSE06": 1469.0, "PBEsol": 1411.0, "RPBE": 1374.0}, {"member": "+1", "note": "In r²SCAN it lies 1% above the host's phonon bands, but so near them that the longest longitudinal optical waves, which the cell lacks, may reach it. The light atom with the largest share is C (29%), which is nearest to O at 1.36 Å and O at 1.36 Å. Its form may be metastable in r²SCAN.", "r²SCAN": 1240.0, "HSE06": 1271.0, "PBEsol": 1216.0, "RPBE": 1197.0}, {"member": "+2", "note": "In r²SCAN it lies 25% above the host's phonon bands. The light atom with the largest share is C (67%), which is nearest to O at 1.27 Å and O at 1.28 Å.", "r²SCAN": 1538.0, "HSE06": 1588.0, "PBEsol": 1516.0, "RPBE": 1490.0}], "agreement": {"margin": 10.0, "all methods": {"on_each_member's_sign": {"agree": 3, "disagree": 0}, "on_each_pair's_order": {"agree": 3, "disagree": 0}}, "HSE06 against r²SCAN": {"on_each_member's_sign": {"agree": 3, "disagree": 0}, "on_each_pair's_order": {"agree": 3, "disagree": 0}, "mean_difference": 46.3, "mean_absolute_difference_as_percent_of_the_mean_size": 3.3, "mean_absolute_difference_in_changes_between_members_as_percent_of_their_mean_size": 9.1}, "PBEsol against r²SCAN": {"on_each_member's_sign": {"agree": 3, "disagree": 0}, "on_each_pair's_order": {"agree": 3, "disagree": 0}, "mean_difference": -15.3, "mean_absolute_difference_as_percent_of_the_mean_size": 1.1, "mean_absolute_difference_in_changes_between_members_as_percent_of_their_mean_size": 8.1}, "RPBE against r²SCAN": {"on_each_member's_sign": {"agree": 3, "disagree": 0}, "on_each_pair's_order": {"agree": 3, "disagree": 0}, "mean_difference": -42.7, "mean_absolute_difference_as_percent_of_the_mean_size": 3.1, "mean_absolute_difference_in_changes_between_members_as_percent_of_their_mean_size": 3.7}}}]}